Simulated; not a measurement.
{"material": "Fm-3m ZrO₂(111) on F-43m InSb(111)A", "family": "junctions of semiconductors and insulators", "design": {"substrate": "InSb", "film": "ZrO2 Fm-3m", "fit": 1}, "method": "One abrupt interface between two stoichiometric slabs in vacuum, at 0 K, with the film strained to the substrate. Indices are on the axes of each space group's standard setting. Each crystal was relaxed beforehand in r²SCAN+rVV10 in VASP. The learned potential PET-MAD ranked its faces and endings, and with D3 chose the arrangement, and but for magnetic metals and some other magnets set the film's thinning and inner displacements and each slab's far face, which DFT holds as they are. r²SCAN+rVV10 in our DFT code (PAW, 480 eV, dipole correction) relaxed up to 6 Å on each side of the interface, and the same atoms of each slab alone, for up to three pairs of endings. The values are those of the pair with the highest work of separation less the cost of its two cuts, which is the potential's less what the bare slabs gain in DFT. Band edges are those of the unstrained bulk crystals in HSE06, plus any spin–orbit shift, lined up by the atoms' potentials in each slab's middle, and followed to the interface along any field there. The spin–orbit shifts of InSb are HSE06's own, on that build. They're how far the whole zone's edges move, against the mean potential, when the coupling is turned on. The spin–orbit shifts of ZrO₂ are from r²SCAN in VASP. A bare slab's levels follow its field only until a band edge reaches the Fermi level, but the dipole follows it all the way, as the joined cell's levels do.", "check_against_measurements": {"summary": "The valence offsets were compared with published measurements on 103 pairs, whatever face was measured, and the conduction offsets on 40, many of them derived from measured gaps. They were 0.91 and 0.93 eV off (root mean square). Half of the valence offsets were within 0.38 eV, but 19 missed by over 1 eV, and the worst by 3.9 eV. Sorted afterwards, those with a face that is said to be made neutral by a partly filled plane, or with a warning of a field, did no better than predicting no change, and those with a gap of over 6 eV were about 1.2 eV off. The work and the dipole are unchecked. About a fifth of the library was added after this comparison: most of its magnets, ordered alloys and semimetals, every crystal of over 24 atoms, and those with Pr, Nd or a noble gas.", "properties": {"valence offset": {"bar": "missed, with a mean error in a change of 0.92 eV, against a bar of 0.35 and 1.76 for predicting no change", "least_change_taken_as_resolved": "0.95 eV"}, "conduction offset": {"bar": "missed, with a mean error in a change of 0.70 eV, against a bar of 0.35 and 1.42 for predicting no change", "least_change_taken_as_resolved": "0.95 eV"}}}, "known_limit": "Our DFT code often warns that a k-mesh, which is shifted off Γ, lacks the crystal's symmetry. For 107 bulk crystals with that warning, the HSE06 gaps were within 0.1 eV of VASP's. Its effect on the slabs is untested.", "warnings": ["Nothing tests how far the two crystals would react in time, or whether this interface could be grown. Other faces, endings or oxygen contents can give very different values."], "caution": "Some of these results are doubtful; see the notes after them.", "substrate": {"formula": "InSb", "space_group": "F-43m", "lattice_lengths_A": [6.528, 6.528, 6.528], "face": "(111)A", "cells_in_the_ending": 4, "outer_planes_before_relaxing": "In₃, Sb₄ at 0.9 Å", "on_the_relaxed_bare_face": "each element's outermost atom lies at a depth of 0.0 Å for In and 0.0 Å for Sb", "hse06_gap_eV": 0.06, "r2scan_rvv10_gap_without_spin_orbit_coupling_eV": 0.09, "spin_orbit_coupling_included": true, "bare_ionisation_energy_eV": null, "bare_electron_affinity_eV": null}, "film": {"formula": "ZrO2", "space_group": "Fm-3m", "lattice_lengths_A": [5.081, 5.081, 5.081], "face": "(111)", "cells_in_the_ending": 1, "outer_planes_before_relaxing": "O, Zr at 0.7 Å, O at 1.5 Å, O at 2.9 Å", "on_the_relaxed_bare_face": "each element's outermost atom lies at a depth of 0.0 Å for O and 0.8 Å for Zr", "note": "The lattice lengths are the unstrained crystal's, and the bare levels the strained film's.", "hse06_gap_eV": 5.0, "r2scan_rvv10_gap_without_spin_orbit_coupling_eV": 3.89, "spin_orbit_coupling_included": true, "bare_ionisation_energy_eV": 8.05, "bare_electron_affinity_eV": 3.05}, "fit": "7 cells of ZrO₂(111) on 4 of InSb(111)A, with [12-3] along [10-1], in 73.8 Å² and 195 atoms; the film is strained by −2.9% and −2.9% in the plane and +3.4% along its normal", "values": {"valence_offset_eV": -4.25, "conduction_offset_eV": 0.69, "work_of_separation_J_per_m2": 0.36, "shortest_distance_across_A": 2.69, "interface_dipole_eV": -0.48, "alignment": "straddling (type I), with the lower conduction edge in InSb and the higher valence edge in InSb"}, "standard_errors": {}, "definitions": {"valence_offset_eV": "The film's valence edge less the substrate's.", "conduction_offset_eV": "The film's conduction edge less the substrate's.", "work_of_separation_J_per_m2": "The energy to part the interface into two relaxed slabs, with the film still strained.", "shortest_distance_across_A": "The shortest distance between an atom of the substrate and one of the film.", "interface_dipole_eV": "How far joining raises the film's levels against the substrate's, from where a common vacuum level puts them."}, "search": ["the learned potential PET-MAD, with D3's dispersion, relaxed 32 placings of 2 pairs of endings, and has a work of separation of 0.54 J/m² for this one", "InSb(111)A is made neutral by a partly filled outer plane, and ends, before relaxing and in 4 cells of its face, in In₃, Sb₄ at 0.9 Å", "ZrO₂ ends, before relaxing and in one cell of its face, in O, Zr at 0.7 Å, O at 1.5 Å, O at 2.9 Å"], "other_endings": ["in the same DFT with InSb ending in Sb, In₄ at 2.8 Å, which ranks 0.26 J/m² behind: valence offset −3.83 eV, conduction offset +1.11 eV, dipole −0.43 eV and work of separation 0.18 J/m², with O–Sb nearest across (its joined cell's furthest atom, of Sb, moved 2.94 Å; less sure, for a rearranged joined cell and a rearranged bare slab)"], "bonding": "shortest distance across 2.69 Å (O–In, the film's atom first); contacts within 1.17 times their covalent radii and 0.7 Å of both atoms' shortest: none", "structure": {"cell_A": [[9.231, 0.0, 0.0], [-4.616, 7.995, 0.0], [0.0, 0.0, 57.6]], "symbols": "In Sb Sb Sb Sb In In In In Sb Sb Sb Sb In In In In Sb Sb Sb Sb In In In In Sb Sb Sb Sb In In In In Sb Sb Sb Sb In In In In Sb Sb Sb Sb In In In O Zr O O Zr O O Zr O O Zr O O Zr O O Zr O O Zr O O Zr O O Zr O O Zr O O Zr O O Zr O O Zr O O Zr O O Zr O O Zr O O Zr O O Zr O O Zr O O Zr O O Zr O O Zr O O Zr O O Zr O O Zr O O Zr O O Zr O O Zr O O Zr O O Zr O O Zr O O Zr O O Zr O O Zr O O Zr O O Zr O O Zr O O Zr O O Zr O O Zr O O Zr O O Zr O O Zr O O Zr O O Zr O O Zr O O Zr O O Zr O O Zr O", "substrate_atoms": 48, "positions_from_the_learned_potential_A": [[9.19, 0.01, 6.68], [4.62, 7.98, 9.61], [-2.29, 3.99, 9.21], [0.0, 7.96, 9.21], [2.29, 4.0, 9.21], [2.42, 1.38, 10.27], [-0.0, 5.32, 10.26], [6.81, 1.38, 10.27], [4.62, 5.19, 10.27], [2.31, 1.33, 13.12], [0.0, 5.33, 13.12], [6.92, 1.33, 13.12], [4.62, 5.33, 13.12], [4.62, 2.66, 14.07], [2.31, 6.66, 14.07], [0.0, 2.66, 14.07], [-2.31, 6.66, 14.07], [4.62, 2.66, 16.89], [2.31, 6.66, 16.89], [0.0, 2.66, 16.89], [-2.31, 6.66, 16.89], [-2.31, 4.0, 17.84], [-4.62, 7.99, 17.84], [2.31, 4.0, 17.84], [0.0, 7.99, 17.84], [-2.31, 4.0, 20.66], [-4.62, 7.99, 20.66], [2.31, 4.0, 20.66], [0.0, 7.99, 20.66], [-0.0, 5.33, 21.6], [2.31, 1.33, 21.6], [4.62, 5.33, 21.6], [6.92, 1.33, 21.6], [-0.0, 5.34, 24.41], [2.33, 1.3, 24.4], [4.57, 5.34, 24.4], [6.95, 1.38, 24.4], [2.28, 6.72, 25.39], [4.62, 2.68, 25.38], [-2.34, 6.63, 25.39], [0.06, 2.68, 25.4], [2.54, 7.02, 28.17], [4.63, 2.68, 28.2], [-2.7, 6.71, 28.18], [0.19, 2.32, 28.19], [-2.01, 3.98, 28.64], [-0.17, 7.78, 28.65], [2.22, 4.29, 28.64], [5.3, 0.78, 50.92], [6.62, 2.3, 50.07], [4.64, 2.68, 49.29], [6.62, 2.3, 47.86], [4.64, 2.68, 47.08], [5.3, 0.78, 46.3], [4.64, 2.68, 44.83], [5.3, 0.78, 44.05], [6.62, 2.3, 43.28], [5.3, 0.78, 41.8], [6.62, 2.3, 41.02], [4.64, 2.68, 40.24], [6.62, 2.3, 38.76], [4.64, 2.68, 37.99], [5.3, 0.78, 37.21], [4.64, 2.68, 35.72], [5.29, 0.77, 35.0], [6.61, 2.3, 34.16], [5.31, 0.73, 32.77], [6.6, 2.28, 32.0], [4.64, 2.68, 31.25], [2.66, 3.06, 50.92], [3.98, 4.58, 50.07], [2.0, 4.97, 49.29], [3.98, 4.58, 47.86], [2.0, 4.96, 47.08], [2.66, 3.06, 46.3], [2.0, 4.97, 44.83], [2.66, 3.06, 44.05], [3.98, 4.59, 43.28], [2.66, 3.06, 41.8], [3.98, 4.59, 41.02], [2.0, 4.97, 40.24], [3.98, 4.59, 38.76], [2.0, 4.97, 37.99], [2.66, 3.06, 37.21], [2.02, 4.97, 35.73], [2.66, 3.07, 35.0], [3.99, 4.58, 34.16], [2.61, 3.08, 32.77], [4.0, 4.58, 32.0], [2.11, 4.79, 30.93], [-2.61, 7.63, 50.92], [3.32, 1.15, 50.07], [1.34, 1.54, 49.29], [3.32, 1.16, 47.86], [1.34, 1.54, 47.08], [-2.61, 7.63, 46.3], [1.34, 1.54, 44.83], [-2.61, 7.63, 44.05], [3.32, 1.16, 43.28], [-2.61, 7.63, 41.8], [3.32, 1.16, 41.02], [1.34, 1.54, 40.24], [3.32, 1.16, 38.76], [1.34, 1.54, 37.99], [-2.61, 7.63, 37.21], [1.33, 1.54, 35.69], [-2.61, 7.63, 34.97], [3.32, 1.17, 34.16], [-2.55, 7.58, 32.71], [3.31, 1.17, 32.0], [1.37, 1.5, 31.16], [0.03, 5.35, 50.92], [1.34, 6.87, 50.07], [-0.63, 7.25, 49.29], [1.34, 6.87, 47.86], [-0.64, 7.25, 47.08], [0.03, 5.35, 46.3], [-0.64, 7.25, 44.83], [0.02, 5.35, 44.05], [1.34, 6.87, 43.28], [0.02, 5.35, 41.8], [1.34, 6.87, 41.02], [-0.64, 7.25, 40.24], [1.34, 6.87, 38.76], [-0.64, 7.25, 37.99], [0.02, 5.35, 37.21], [-0.65, 7.27, 35.73], [0.02, 5.35, 35.04], [1.29, 6.82, 34.16], [0.02, 5.34, 32.49], [1.34, 6.93, 31.97], [-0.53, 7.44, 30.93], [-0.63, 1.92, 50.92], [0.68, 3.44, 50.07], [-1.29, 3.82, 49.29], [0.68, 3.44, 47.86], [-1.3, 3.82, 47.08], [-0.63, 1.92, 46.3], [-1.3, 3.82, 44.83], [-0.64, 1.92, 44.05], [0.68, 3.44, 43.28], [-0.64, 1.92, 41.8], [0.68, 3.44, 41.02], [-1.3, 3.82, 40.24], [0.68, 3.44, 38.76], [-1.3, 3.82, 37.99], [-0.64, 1.92, 37.21], [-1.31, 3.8, 35.73], [-0.64, 1.93, 34.97], [0.66, 3.51, 34.17], [-0.63, 2.0, 32.7], [0.74, 3.41, 31.97], [-1.53, 3.82, 30.92], [3.32, 6.49, 50.92], [0.02, 0.01, 50.07], [7.28, 0.4, 49.29], [0.03, 0.02, 47.86], [7.27, 0.4, 47.08], [3.32, 6.49, 46.3], [7.28, 0.4, 44.83], [3.32, 6.49, 44.05], [0.02, 0.02, 43.28], [3.32, 6.49, 41.8], [0.02, 0.02, 41.02], [7.28, 0.4, 40.24], [0.02, 0.02, 38.76], [7.28, 0.4, 37.99], [3.32, 6.49, 37.21], [7.28, 0.39, 35.68], [3.31, 6.48, 34.97], [0.02, 0.02, 34.09], [3.25, 6.46, 32.71], [0.02, 0.02, 31.95], [7.3, 0.44, 31.16], [5.96, 4.21, 50.92], [-1.96, 5.72, 50.07], [5.3, 6.11, 49.29], [-1.95, 5.73, 47.86], [5.3, 6.11, 47.08], [5.96, 4.2, 46.3], [5.3, 6.11, 44.83], [5.96, 4.21, 44.05], [-1.96, 5.73, 43.28], [5.96, 4.21, 41.8], [-1.96, 5.73, 41.02], [5.3, 6.11, 40.24], [-1.96, 5.73, 38.76], [5.3, 6.11, 37.99], [5.96, 4.21, 37.21], [5.3, 6.12, 35.68], [5.96, 4.2, 35.0], [-1.89, 5.71, 34.17], [5.99, 4.23, 32.77], [-2.01, 5.69, 31.97], [5.25, 6.1, 31.16]], "relaxed_positions_A": [[9.19, 0.01, 6.68], [4.62, 7.98, 9.61], [-2.29, 3.99, 9.21], [0.0, 7.96, 9.21], [2.29, 4.0, 9.21], [2.42, 1.38, 10.27], [-0.0, 5.32, 10.26], [6.81, 1.38, 10.27], [4.62, 5.19, 10.27], [2.31, 1.33, 13.12], [0.0, 5.33, 13.12], [6.92, 1.33, 13.12], [4.62, 5.33, 13.12], [4.62, 2.66, 14.07], [2.31, 6.66, 14.07], [0.0, 2.66, 14.07], [-2.31, 6.66, 14.07], [4.62, 2.66, 16.89], [2.31, 6.66, 16.89], [0.0, 2.66, 16.89], [-2.31, 6.66, 16.89], [-2.31, 4.0, 17.84], [-4.62, 7.99, 17.84], [2.31, 4.0, 17.84], [0.0, 7.99, 17.84], [-2.31, 4.0, 20.66], [-4.62, 7.99, 20.66], [2.31, 4.0, 20.66], [0.0, 7.99, 20.66], [0.0, 5.33, 21.6], [2.31, 1.33, 21.6], [4.62, 5.33, 21.6], [6.92, 1.33, 21.6], [-0.02, 5.34, 24.44], [2.31, 1.3, 24.42], [4.56, 5.32, 24.42], [6.95, 1.37, 24.42], [2.28, 6.71, 25.39], [4.61, 2.65, 25.36], [-2.36, 6.63, 25.39], [0.04, 2.67, 25.4], [2.57, 6.94, 28.23], [4.61, 2.62, 28.21], [-2.79, 6.79, 28.22], [0.11, 2.31, 28.24], [-2.08, 4.05, 28.39], [-0.15, 7.7, 28.47], [2.18, 4.2, 28.43], [5.3, 0.78, 51.01], [6.62, 2.3, 50.16], [4.64, 2.68, 49.37], [6.62, 2.3, 47.95], [4.64, 2.68, 47.16], [5.3, 0.78, 46.39], [4.64, 2.68, 44.91], [5.3, 0.78, 44.14], [6.62, 2.3, 43.36], [5.3, 0.78, 41.88], [6.62, 2.3, 41.1], [4.64, 2.68, 40.32], [6.62, 2.3, 38.85], [4.64, 2.68, 38.07], [5.3, 0.78, 37.29], [4.64, 2.68, 35.81], [5.3, 0.77, 35.03], [6.61, 2.3, 34.24], [5.31, 0.73, 32.83], [6.62, 2.3, 32.06], [4.64, 2.69, 31.31], [2.67, 3.07, 51.01], [3.98, 4.58, 50.16], [2.01, 4.97, 49.37], [3.98, 4.59, 47.95], [2.0, 4.97, 47.16], [2.67, 3.06, 46.39], [2.0, 4.97, 44.91], [2.66, 3.06, 44.14], [3.98, 4.59, 43.36], [2.66, 3.06, 41.88], [3.98, 4.59, 41.1], [2.0, 4.97, 40.32], [3.98, 4.59, 38.85], [2.0, 4.97, 38.07], [2.66, 3.07, 37.29], [2.02, 4.97, 35.82], [2.66, 3.07, 35.03], [3.98, 4.58, 34.24], [2.62, 3.07, 32.83], [3.98, 4.59, 32.06], [2.04, 4.89, 31.12], [-2.61, 7.63, 51.01], [3.32, 1.16, 50.16], [1.35, 1.54, 49.37], [3.32, 1.16, 47.95], [1.34, 1.54, 47.16], [-2.61, 7.63, 46.39], [1.34, 1.54, 44.91], [-2.61, 7.63, 44.14], [3.32, 1.16, 43.36], [-2.61, 7.63, 41.88], [3.32, 1.16, 41.1], [1.34, 1.54, 40.32], [3.32, 1.16, 38.85], [1.34, 1.54, 38.07], [-2.61, 7.63, 37.29], [1.34, 1.54, 35.79], [-2.61, 7.63, 35.01], [3.32, 1.17, 34.24], [-2.57, 7.6, 32.81], [3.32, 1.16, 32.05], [1.37, 1.51, 31.24], [0.03, 5.35, 51.01], [1.34, 6.87, 50.16], [-0.63, 7.25, 49.37], [1.35, 6.87, 47.95], [-0.64, 7.25, 47.16], [0.03, 5.35, 46.39], [-0.63, 7.25, 44.91], [0.03, 5.35, 44.14], [1.34, 6.87, 43.36], [0.03, 5.35, 41.88], [1.34, 6.87, 41.1], [-0.63, 7.25, 40.32], [1.34, 6.87, 38.85], [-0.63, 7.25, 38.07], [0.03, 5.35, 37.29], [-0.64, 7.27, 35.82], [0.03, 5.35, 35.03], [1.32, 6.84, 34.25], [0.02, 5.36, 32.72], [1.34, 6.89, 32.0], [-0.59, 7.33, 31.1], [-0.63, 1.92, 51.01], [0.68, 3.44, 50.16], [-1.29, 3.82, 49.37], [0.69, 3.44, 47.95], [-1.29, 3.82, 47.16], [-0.63, 1.92, 46.39], [-1.29, 3.83, 44.91], [-0.63, 1.92, 44.14], [0.68, 3.45, 43.36], [-0.63, 1.92, 41.88], [0.68, 3.45, 41.1], [-1.29, 3.83, 40.32], [0.68, 3.45, 38.85], [-1.29, 3.83, 38.07], [-0.63, 1.92, 37.29], [-1.3, 3.81, 35.82], [-0.63, 1.93, 35.01], [0.67, 3.48, 34.25], [-0.62, 1.96, 32.81], [0.7, 3.44, 32.0], [-1.37, 3.83, 31.13], [3.32, 6.49, 51.01], [0.02, 0.01, 50.16], [7.28, 0.4, 49.37], [0.03, 0.02, 47.95], [7.28, 0.4, 47.16], [3.32, 6.49, 46.39], [7.28, 0.4, 44.91], [3.32, 6.49, 44.14], [0.03, 0.02, 43.36], [3.32, 6.49, 41.88], [0.03, 0.02, 41.1], [7.28, 0.4, 40.32], [0.03, 0.02, 38.85], [7.28, 0.4, 38.07], [3.32, 6.49, 37.29], [7.29, 0.4, 35.79], [3.31, 6.49, 35.02], [0.03, 0.02, 34.2], [3.27, 6.48, 32.81], [0.03, 0.02, 32.01], [7.3, 0.44, 31.24], [5.96, 4.21, 51.01], [-1.95, 5.72, 50.16], [5.3, 6.11, 49.37], [-1.95, 5.73, 47.95], [5.3, 6.11, 47.16], [5.96, 4.2, 46.39], [5.3, 6.11, 44.91], [5.96, 4.21, 44.14], [-1.95, 5.73, 43.36], [5.96, 4.21, 41.88], [-1.95, 5.73, 41.1], [5.3, 6.11, 40.32], [-1.95, 5.73, 38.85], [5.3, 6.11, 38.07], [5.96, 4.21, 37.29], [5.3, 6.12, 35.8], [5.97, 4.21, 35.04], [-1.92, 5.72, 34.25], [5.99, 4.24, 32.84], [-1.97, 5.71, 32.01], [5.26, 6.1, 31.24]], "largest_force_eV_per_A": 0.061}, "notes_on_the_results": {"warnings": ["The slab of InSb carries a field, by which its levels are put 0.30 eV lower at the interface than in its middle. The values are less sure for that.", "Alone, the slab of InSb has states deep in its gap, as a face that isn't fully reconstructed does. Its bare levels, the dipole and the work may therefore be far from a real surface's, and so may the line-up where the crystals hardly bond.", "Spin–orbit coupling may close or invert InSb's gap, so its edges may be out by a few tenths of an eV.", "In the slab of ZrO₂, the elements' potentials have shifted from the bulk's by amounts that differ by 0.26 eV, and their mean places its edges.", "The comparison with measurements had no search of the whole zone, and took every spin–orbit shift from r²SCAN, so it doesn't test how the edges of InSb are found here."], "why_null": "Values of bare_ionisation_energy_eV and bare_electron_affinity_eV that aren't known to be sound are left out."}, "run_times": ["structure search with the learned potential PET-MAD and D3 (195 atoms): 545 s on 16 vCPUs (AMD EPYC).", "r²SCAN+rVV10 potentials and edges of a bulk crystal in our DFT code, 2 runs (2 to 3 atoms): 3 to 5 s each on 16 vCPUs (AMD EPYC).", "HSE06 band edges of a bulk crystal in our DFT code, 2 runs (2 to 3 atoms): 6 to 7 s each on 16 vCPUs (AMD EPYC, Intel Xeon).", "r²SCAN+rVV10 relaxation of a slab in our DFT code, 6 runs (48 to 195 atoms): 63 to 1,871 s each on 16 vCPUs (AMD EPYC, Intel Xeon).", "r²SCAN+rVV10 single point of a slab in our DFT code, 2 runs (195 atoms): 278 to 296 s each on 60 vCPUs (Intel Xeon).", "r²SCAN+rVV10 single point of a slab in our DFT code, 3 runs (48 to 147 atoms): 66 to 216 s each on 16 vCPUs (AMD EPYC).", "HSE06 band edges of InSb, at listed points and over the zone, in our DFT code (2 atoms): 8 s on 16 vCPUs (AMD EPYC).", "HSE06 band edges of InSb over the zone, without and with spin–orbit coupling, each started from r²SCAN, in our DFT code (2 atoms): 74 s on 16 vCPUs (Intel Xeon).", "HSE06 band edges of ZrO₂, at listed points and over the zone, in our DFT code (3 atoms): 10 s on 16 vCPUs (Intel Xeon)."]}